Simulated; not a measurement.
{"subject": "Segregation of Ga to the Σ7 (21-30)[0001] symmetric tilt boundary of Ru (hcp)", "series": ["Guests at the Σ7 (21-30)[0001] symmetric tilt boundary of Ru (hcp), in which the guest changes", "Ga at the grain boundaries of Ru (hcp), in which the boundary changes", "Ga at the Σ7 (21-30)[0001] symmetric tilt boundary of hcp metals, in which the host changes"], "method": "Plane-wave PAW r²SCAN, at a cutoff of 450 eV, with no spin–orbit coupling, zero-point energy or entropy. The periodic cell has 108 sites and one guest for every 0.61 nm² of the boundary, 8.3 Å from its images. Its size is fixed, and its second boundary, whose atoms are held, is 12.2 Å away. The learned potential PET-MAD proposed forms at the boundary from 31 starts. r²SCAN relaxed 6 of those forms, mostly the likeliest to be lowest. The perfect crystal, in a cell of 96 sites, was searched likewise. The starts had the guest both on sites and in holes, and an atom that it replaces goes to the perfect crystal. A guest beside a vacancy wasn't tried, and a large one may lie lower there. Relaxations ran to 0.015 eV/Å, looser than the program's default, on 6 k-points with a Gaussian smearing of 0.25 eV. Each energy is a single point on 39 k-points, at a smearing of 0.15 eV, with a search for lower electronic states, extrapolated to no smearing. In those the program solves a few k-points and interpolates to the rest, which isn't its default, and the search's trials take a coarser mesh. The other cells' meshes are about as dense. The other methods are such single points on r²SCAN's lowest structures, scaled to their own volume of Ru: PBEsol (360 eV, lengths × 0.9954) and RPBE (360 eV, lengths × 1.0116). Neighbours are an element's atoms up to 1.25 times as far as its nearest. A segregation energy is a form's energy less that of the guest's lowest form in the perfect crystal, so a negative one means that the boundary binds it. Whether the guest would dissolve or precipitate isn't tested.", "known_errors": "In our tests on 14 cases in metals, twice the area moved the lowest segregation energy by 0.04 eV on average (6% of the mean size, and at most 0.20 eV), and the change in the work of separation by 0.05 eV on average (5% of the mean size, and at most 0.39 eV). Harder searches on other potentials found a form over 0.05 eV lower, in the bulk or at the boundary, in none of 40 random cases, and on the faces in 1 of 40.", "lab_check": "This sort missed its lab check, of segregation energies in metals. Differences between guests' enthalpies in one metal were off by 0.43 eV, or 139% of their measured size. The median of three of our higher-energy boundaries stood for a polycrystal. Ours is the lowest site's energy at 0 K, while a measurement is made hot, and averages over many sites.", "clean_boundary": {"method": "r²SCAN", "crystal": "hcp", "sigma": 7, "disorientation_deg": 21.79, "energy_J_m2": 1.841, "excess_volume_A": 0.29, "work_of_separation_J_m2": 5.22, "roomiest_hole_radius_A": 2.02, "roomiest_hole_radius_in_the_bulk_A": 1.89, "repeat_in_coincidence_cells": 1, "found_by": "A search of 1,330 trials on interatomic potentials, ranked by the learned PET-MAD, varied the grains' slide, the boundary's number of atoms and its repeat, at the crystal's composition. r²SCAN relaxed the lowest candidates, and this is the lowest of those that ended soundly, or the simplest that ties with it."}, "in_the_perfect_crystal": [{"form": "in place of Ru", "r²SCAN": {"site_without_the_guest": {"neighbours": "12 Ru at a mean 2.67 Å", "Voronoi_volume_A3": 13.5}, "guest_to_neighbours_A": {"Ru": [2.67, 2.67, 2.67, 2.67, 2.67, 2.67, 2.73, 2.73, 2.73, 2.73, 2.73, 2.73]}, "guest_Voronoi_volume_A3": 13.9, "largest_move_of_the_host_A": 0.03, "guest_Bader_charge_e": 0.44}}], "at_the_boundary": [{"form": "in place of Ru, 0.6 Å from the plane", "such_places_per_nm2": 3.28, "r²SCAN": {"site_without_the_guest": {"neighbours": "9 Ru at a mean 2.61 Å", "Voronoi_volume_A3": 14.0}, "guest_to_neighbours_A": {"Ru": [2.39, 2.45, 2.53, 2.61, 2.61, 2.62, 2.65, 2.65, 2.77]}, "guest_Voronoi_volume_A3": 13.9, "largest_move_of_the_host_A": 0.11, "guest_Bader_charge_e": 0.39, "segregation_energy_eV": -0.88}}, {"form": "in place of Ru, 1.0 Å from the plane (the roomiest site)", "such_places_per_nm2": 3.28, "r²SCAN": {"site_without_the_guest": {"neighbours": "13 Ru at a mean 2.87 Å", "Voronoi_volume_A3": 16.5}, "guest_off_that_site_A": 0.31, "guest_to_neighbours_A": {"Ru": [2.65, 2.68, 2.72, 2.82, 2.82, 2.9, 2.9, 2.92, 2.93, 3.01, 3.01, 3.21]}, "guest_Voronoi_volume_A3": 16.9, "largest_move_of_the_host_A": 0.08, "guest_Bader_charge_e": 0.45}}, {"form": "in place of Ru, 1.8 Å from the plane (the tightest site)", "such_places_per_nm2": 3.28, "r²SCAN": {"site_without_the_guest": {"neighbours": "11 Ru at a mean 2.64 Å", "Voronoi_volume_A3": 13.3}, "guest_to_neighbours_A": {"Ru": [2.4, 2.49, 2.55, 2.61, 2.61, 2.65, 2.71, 2.71, 2.88, 2.88, 2.88]}, "guest_Voronoi_volume_A3": 13.7, "largest_move_of_the_host_A": 0.15, "guest_Bader_charge_e": 0.43}}, {"form": "in place of Ru, 0.6 Å from the plane", "such_places_per_nm2": 3.28, "r²SCAN": {"site_without_the_guest": {"neighbours": "11 Ru at a mean 2.63 Å", "Voronoi_volume_A3": 13.4}, "guest_to_neighbours_A": {"Ru": [2.53, 2.57, 2.61, 2.67, 2.68, 2.68, 2.68, 2.69, 2.69, 2.69, 2.7]}, "guest_Voronoi_volume_A3": 13.6, "largest_move_of_the_host_A": 0.1, "guest_Bader_charge_e": 0.4}}, {"form": "in place of Ru, 1.1 Å from the plane", "such_places_per_nm2": 3.28, "r²SCAN": {"site_without_the_guest": {"neighbours": "9 Ru at a mean 2.69 Å", "Voronoi_volume_A3": 15.2}, "guest_to_neighbours_A": {"Ru": [2.48, 2.59, 2.59, 2.66, 2.69, 2.79, 2.79, 2.95, 3.0, 3.0]}, "guest_Voronoi_volume_A3": 15.4, "largest_move_of_the_host_A": 0.15, "guest_Bader_charge_e": 0.38}}, {"form": "in place of Ru, 2.7 Å from the plane", "such_places_per_nm2": 3.28, "r²SCAN": {"site_without_the_guest": {"neighbours": "11 Ru at a mean 2.69 Å", "Voronoi_volume_A3": 14.5}, "guest_to_neighbours_A": {"Ru": [2.65, 2.65, 2.71, 2.71, 2.72, 2.72, 2.73, 2.73, 2.75, 2.88, 2.92]}, "guest_Voronoi_volume_A3": 15.3, "largest_move_of_the_host_A": 0.1, "guest_Bader_charge_e": 0.44}}], "lowest_form": {"segregation_energy_eV": {"r²SCAN": -0.88, "PBEsol": -0.96, "RPBE": -0.81}, "agreement": "The methods agree on the sign. In r²SCAN, PBEsol and RPBE the boundary binds the guest. They span 0.15 eV, or 16% of the largest."}, "cohesion": {"method": "The cell is parted at the weakest cut that was found for the clean boundary (others may be as weak) by 13 Å of vacuum, with a dipole correction, and relaxed. The change in the work of separation is the guest's energy on the faces less that in its lowest form at the boundary (Rice and Wang's measure), so a positive one strengthens it and a negative one embrittles it. This is ideal brittle parting, with no plasticity, and it matters only as far as the guest gathers there. r²SCAN relaxed 4 of the potential's forms on the faces. Some places that would also draw an added Ru atom out of the perfect crystal aren't counted for an added guest.", "lab_check": "This sort passed its lab check, of the sign of a guest's effect on cohesion in metals. Most of those measurements are loose, and the size of the change is unchecked.", "doubts": ["Some of these results are doubtful; see the notes after them."], "with_the_guest_in_its_lowest_form_on_or_just_under_either_face": {"form": "in place of Ru, in the outermost plane of a face", "r²SCAN": {"site_without_the_guest": {"neighbours": "7 Ru at a mean 2.62 Å"}, "guest_to_neighbours_A": {"Ru": [2.61, 2.61, 2.64, 2.64, 2.67, 2.68, 2.7]}, "largest_move_of_the_host_A": 0.07, "guest_Bader_charge_e": 0.23, "change_in_work_function_eV": 0.05, "segregation_energy_eV": -1.96}, "change_in_work_of_separation_eV_per_guest": {"r²SCAN": -1.08, "PBEsol": -1.25, "RPBE": -1.11}, "at_this_coverage": {"r²SCAN": {"J_m2": -0.28, "percent_of_the_clean_work": -5.4}}, "agreement": "The methods agree on the sign. In r²SCAN, PBEsol and RPBE it lowers the work of separation of the boundary. They span 0.17 eV, or 14% of the largest."}, "with_the_guest_left_where_that_cut_finds_it": {"form": "in place of Ru, in the outermost plane of a face", "r²SCAN": {"site_without_the_guest": {"neighbours": "5 Ru at a mean 2.57 Å"}, "guest_to_neighbours_A": {"Ru": [2.56, 2.58, 2.6, 2.6, 2.61]}, "largest_move_of_the_host_A": 0.11, "guest_Bader_charge_e": 0.23, "change_in_work_function_eV": 0.09, "segregation_energy_eV": -1.76}, "change_in_work_of_separation_eV_per_guest": {"r²SCAN": -0.88, "PBEsol": -0.93, "RPBE": -0.83}, "at_this_coverage": {"r²SCAN": {"J_m2": -0.23, "percent_of_the_clean_work": -4.4}}, "agreement": "The methods agree on the sign. In r²SCAN, PBEsol and RPBE it lowers the work of this parting, which isn't the easiest. They span 0.10 eV, or 11% of the largest."}, "notes_on_the_results": {"doubts": ["In r²SCAN, PBEsol and RPBE, on the faces, the cell without the guest is magnetic, which may be an artefact."]}}, "structure": {"about": "The lowest form at the boundary, relaxed in r²SCAN, in Å, from the guest outwards. The boundary is normal to z.", "cell": [[4.262, 7.154, 0.0], [-4.262, 7.154, 0.0], [0.0, 0.0, 24.483]], "atoms": "Ga 0.00 0.00 0.00; Ru 0.00 0.18 2.38; Ru 0.00 0.46 -2.41; Ru 0.00 2.51 -0.26; Ru 2.19 -0.61 -1.29; Ru -2.19 -0.61 -1.28; Ru 0.00 -2.21 -1.42; Ru 2.18 -0.87 1.22; Ru -2.18 -0.87 1.22; Ru 0.00 -2.46 1.28; Ru 2.15 1.74 1.63; Ru -2.16 1.74 1.63; Ru 2.13 1.96 -1.95; Ru -2.13 1.96 -1.95; Ru 2.14 -3.19 -0.10; Ru -2.14 -3.19 -0.10; Ru 0.00 2.69 2.99; Ru 0.00 2.98 -3.13; Ru 2.13 -0.40 3.79; Ru -2.13 -0.40 3.79; Ru 0.00 -1.61 -4.08; Ru 0.00 -1.93 3.96; Ru 2.13 -0.07 -3.87; Ru -2.13 -0.07 -3.87; Ru 2.14 -2.64 -2.89; Ru -2.14 -2.64 -2.89; Ru 2.13 -2.97 2.76; Ru -2.13 -2.97 2.76; Ru 0.00 -4.62 -0.29; Ru 0.00 4.70 1.30; Ru 0.00 0.61 4.93; Ru 0.00 0.95 -5.02; Ru 0.00 4.97 -1.40; Ru 0.00 -4.16 -3.14; Ru 0.00 -4.46 3.00; Ru 2.13 2.14 4.49; Ru -2.13 2.14 4.49; Ru 2.13 2.47 -4.62; Ru -2.13 2.47 -4.62; Ru 2.13 -2.13 -5.56; Ru -2.13 -2.13 -5.56; Ru 2.13 -2.46 5.44; Ru -2.13 -2.46 5.44; Ru 0.00 3.15 5.70; Ru 0.00 5.22 3.98; Ru 2.13 0.10 6.41; Ru -2.13 0.10 6.41; Ru 0.00 3.49 -5.80; Ru 0.00 -1.44 6.66; Ru 0.00 -1.09 -6.78; Ru 0.00 -3.66 -5.81; Ru 2.13 0.45 -6.52; Ru -2.13 0.45 -6.52; Ru 0.00 5.55 -4.10; Ru 0.00 -4.00 5.70; Ru 0.00 -7.01 0.05; Ru 0.00 -6.70 -2.46; Ru 0.00 -6.98 2.45; Ru 0.00 1.10 7.59; Ru 0.00 1.47 -7.71; Ru 2.13 2.63 7.18; Ru -2.13 2.63 7.18; Ru 0.00 -6.20 -5.04; Ru 2.13 2.98 -7.26; Ru -2.13 2.98 -7.26; Ru 0.00 -6.54 4.96; Ru 2.13 -1.98 8.12; Ru -2.13 -1.98 8.12; Ru 2.13 -1.59 -8.25; Ru -2.13 -1.59 -8.25; Ru 0.00 5.72 6.66; Ru 0.00 -3.15 -8.42; Ru 0.00 -3.51 8.34; Ru 0.00 6.06 -6.78; Ru 0.00 3.65 8.34; Ru 0.00 4.01 -8.42; Ru -2.13 0.57 9.07; Ru 2.13 0.57 9.07; Ru 0.00 -0.97 9.35; Ru 2.13 0.93 -9.21; Ru -2.13 0.93 -9.21; Ru 0.00 -0.56 -9.48; Ru 0.00 -5.69 -7.71; Ru 0.00 -6.05 7.60; Ru 0.00 1.60 10.23; Ru 2.13 3.13 9.78; Ru -2.13 3.13 9.78; Ru 2.13 3.48 -9.79; Ru -2.13 3.48 -9.79; Ru 0.00 1.92 -10.57; Ru 2.13 -1.46 10.84; Ru -2.13 -1.46 10.84; Ru 0.00 6.19 9.35; Ru 2.13 -1.05 -10.97; Ru -2.13 -1.05 -10.97; Ru 0.00 -2.65 -11.00; Ru 0.00 -3.04 10.95; Ru 0.00 6.60 -9.48; Ru 0.00 -5.55 10.23; Ru 0.00 4.12 10.95; Ru 0.00 -5.23 -10.57; Ru 0.00 4.50 -11.00; Ru 2.13 1.08 11.87; Ru -2.13 1.08 11.87; Ru 0.00 -0.38 12.12; Ru 2.13 3.45 -12.17; Ru -2.13 3.45 -12.17; Ru 0.00 6.78 12.12"}, "run_times": ["relaxations with the learned potential PET-MAD, which propose the guest's sites, 3 runs (96 to 108 atoms): 115 to 133 s each on 16 vCPUs (AMD EPYC, Intel Xeon).", "r²SCAN relaxation, 11 runs (96 to 108 atoms): 79 to 649 s each on 8 vCPUs (AMD EPYC, Intel Xeon).", "r²SCAN single point, with a search for lower electronic states, in the DFT code, 2 runs (96 atoms): 659 to 4,047 s each on 8 vCPUs (AMD EPYC, Intel Xeon).", "PBEsol stresses of the perfect crystal, for its lattice, in the DFT code (2 atoms): 13 s on 16 vCPUs (AMD EPYC).", "PBEsol single point, with a search for lower electronic states, in the DFT code, 4 runs (96 to 108 atoms): 295 to 801 s each on 8 vCPUs (AMD EPYC, Intel Xeon).", "RPBE stresses of the perfect crystal, for its lattice, in the DFT code (2 atoms): 13 s on 16 vCPUs (AMD EPYC).", "RPBE single point, with a search for lower electronic states, in the DFT code, 4 runs (96 to 108 atoms): 255 to 715 s each on 8 vCPUs (AMD EPYC, AMD EPYC 9755, Intel Xeon).", "r²SCAN single point, with a search for lower electronic states, in the DFT code, 2 runs (108 atoms): 38 to 113 s each on one H200.", "r²SCAN single point, with a search for lower electronic states, in the DFT code, 6 runs (108 atoms): 543 to 1,811 s each on 16 vCPUs (AMD EPYC, AMD EPYC 9755, Intel Xeon).", "r²SCAN relaxation, in which at least one calculation stopped for want of memory: 272 s on 8 vCPUs (AMD EPYC).", "r²SCAN relaxation, 3 runs (108 to 109 atoms): 410 to 935 s each on 16 vCPUs (AMD EPYC, AMD EPYC 9755).", "r²SCAN relaxation, 3 runs (108 atoms): 22 to 30 s each on one H100.", "r²SCAN single point, with a search for lower electronic states, in the DFT code, 3 runs (108 atoms): 145 to 158 s each on one H100.", "PBEsol single point, with a search for lower electronic states, in the DFT code, 2 runs (108 atoms): 54 to 59 s each on one H100.", "PBEsol single point, with a search for lower electronic states, in the DFT code (108 atoms): 59 s on one H200.", "RPBE single point, with a search for lower electronic states, in the DFT code, 2 runs (108 atoms): 54 to 77 s each on one H100.", "RPBE single point, with a search for lower electronic states, in the DFT code (108 atoms): 53 s on one H200."]}